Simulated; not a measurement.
{"series": "Adsorption of compounds of Mo on bare amorphous InGaZnO₄", "what_changes": "the ligands", "about": "These values are gathered from the members' own records, and the series may have further members that aren't given here. A pair of members is compared in the methods that have both. The methods disagree on it if two put it in opposite orders, each by more than any stated margin, and it's otherwise too close to tell if one is within that margin. Signs are counted likewise. A percentage is null where the mean size is within the margin. Agreement between methods doesn't show that they're right.", "quantities": [{"quantity": "adsorption energy, in eV", "methods_and_checks": ["Plane-wave PAW DFT, with one adsorbate in a periodic slab's cell. A learned potential proposed the poses, r²SCAN+rVV10 relaxed the best, and the other functionals took its lowest structure, which they relaxed again on metals and left as it was elsewhere, so another form may be lower in them. Each value is for the lowest structure found in which the adsorbate stays whole, counted from the clean slab and the free adsorbate, and is negative for binding. A member that reacted in every start, or in effect in its lowest structure, is missing. Reactions weren't searched for and no barrier was calculated, so a member with no remark on a lower product may be only metastable too. Members can also differ in their cell, as each one's coverage shows, and unlike surfaces in their slab's thickness and in how fully they're ended."], "members": [{"member": "MoO2Cl2", "note": "0.9 per nm²; Mo bonded to the surface's O at 1.93 Å, with 1 Mo–Cl bond much stretched; the search also met a lower product of a reaction, at -3.34 eV in r²SCAN+rVV10; its class is unchecked against measurements; its own record has a doubt", "r²SCAN+rVV10": -3.07, "rev-vdW-DF2": -2.45, "RPBE-D3": -2.13, "HSE06-D3": -2.96, "ωB97M-V": -3.11}, {"member": "MoF6", "note": "0.9 per nm²; Mo bonded to the surface's O at 1.77 Å, with 1 Mo–F bond much stretched, with 1 Ga–O bond of the slab opened, reaching below the outermost atoms; its class is unchecked against measurements; its own record has a doubt", "r²SCAN+rVV10": -2.74, "rev-vdW-DF2": -2.04, "RPBE-D3": -1.77, "HSE06-D3": -2.57, "ωB97M-V": -2.76}, {"member": "Mo(CO)6", "note": "0.9 per nm²; C bonded to the surface's O at 1.31 Å, with 1 Ga–O bond of the slab opened, reaching below the outermost atoms; its class is unchecked against measurements", "r²SCAN+rVV10": -1.4, "rev-vdW-DF2": -0.88, "RPBE-D3": -0.62, "HSE06-D3": -1.38, "ωB97M-V": -1.34}], "agreement": {"margin": 0.05, "all methods": {"on_each_member's_sign": {"agree": 3, "disagree": 0}, "on_each_pair's_order": {"agree": 3, "disagree": 0}}, "rev-vdW-DF2 against r²SCAN+rVV10": {"on_each_member's_sign": {"agree": 3, "disagree": 0}, "on_each_pair's_order": {"agree": 3, "disagree": 0}, "mean_difference": 0.613, "mean_absolute_difference_as_percent_of_the_mean_size": 25.5, "mean_absolute_difference_in_changes_between_members_as_percent_of_their_mean_size": 10.8}, "RPBE-D3 against r²SCAN+rVV10": {"on_each_member's_sign": {"agree": 3, "disagree": 0}, "on_each_pair's_order": {"agree": 3, "disagree": 0}, "mean_difference": 0.897, "mean_absolute_difference_as_percent_of_the_mean_size": 37.3, "mean_absolute_difference_in_changes_between_members_as_percent_of_their_mean_size": 11.4}, "HSE06-D3 against r²SCAN+rVV10": {"on_each_member's_sign": {"agree": 3, "disagree": 0}, "on_each_pair's_order": {"agree": 3, "disagree": 0}, "mean_difference": 0.1, "mean_absolute_difference_as_percent_of_the_mean_size": 4.2, "mean_absolute_difference_in_changes_between_members_as_percent_of_their_mean_size": 9.0}, "ωB97M-V against r²SCAN+rVV10": {"on_each_member's_sign": {"agree": 3, "disagree": 0}, "on_each_pair's_order": {"agree": 3, "disagree": 0}, "mean_difference": 0.0, "mean_absolute_difference_as_percent_of_the_mean_size": 1.7, "mean_absolute_difference_in_changes_between_members_as_percent_of_their_mean_size": 6.0}}}]}